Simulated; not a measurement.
{"material": "Cmcm NaAlF₄(010) on P-3m1 Bi₄GeTe₇(0001)", "family": "junctions of semiconductors and insulators", "design": {"substrate": "Bi4GeTe7", "film": "NaAlF4", "fit": 1}, "method": "Our DFT code. r²SCAN+rVV10 with PAW at 480 eV and a dipole correction, on two stoichiometric slabs that meet at one interface, in vacuum. A metal's slab is about 12 Å thick, and another's about 18 to 22 Å, or less in the densest crystals. The learned potential PET-MAD, with D3, thins the strained film, relaxes each slab's far face, and searches the placings of a few stored endings. It moves a magnetic metal, and some other magnets, only as a whole, and those thin as a usual metal does. For up to three pairs of endings, DFT then relaxes up to 6 Å on each side of the interface, with the rest of the film rigid, and the same atoms of each slab alone. The values are those of the pair with the highest work of separation less the cost of its two cuts, which is the potential's less what the bare slabs gain in DFT. Band edges are the unstrained bulk crystals' in HSE06, plus spin–orbit shifts from r²SCAN in VASP where an element is as heavy as Cu (in a magnet, only with Se, Br, Te or I). They are lined up by the atoms' potentials in each slab's middle, and followed to the interface along any field there. Where a metal's carriers enter r²SCAN's own bands, they are read just behind the relaxed atoms. The crystals were relaxed once beforehand in VASP's r²SCAN+rVV10, and PET-MAD ranked their faces.", "check_against_measurements": {"summary": "The valence offsets were compared with published measurements on 103 pairs, whatever face was measured, and the conduction offsets on 40, many of them derived from measured gaps. They were 0.91 and 0.93 eV off (root mean square). Half of the valence offsets were within 0.38 eV, but 19 missed by over 1 eV, and the worst by 3.9 eV. Sorted afterwards, those with a face that is said to be made neutral by a partly filled plane, or with a warning of a field, did no better than predicting no change, and those with a gap of over 6 eV were about 1.2 eV off. The work and the dipole are unchecked. About a fifth of the library was added after this comparison: most of its magnets, ordered alloys and semimetals, every crystal of over 24 atoms, and those with Pr, Nd or a noble gas.", "properties": {"valence offset": {"bar": "missed, with a mean error in a change of 0.92 eV, against a bar of 0.35 and 1.76 for predicting no change", "least_change_taken_as_resolved": "0.95 eV"}, "conduction offset": {"bar": "missed, with a mean error in a change of 0.70 eV, against a bar of 0.35 and 1.42 for predicting no change", "least_change_taken_as_resolved": "0.95 eV"}}}, "known_limit": "Our DFT code often warns that a k-mesh, which is shifted off Γ, lacks the crystal's symmetry. For 107 bulk crystals with that warning, the HSE06 gaps were within 0.1 eV of VASP's. Its effect on the slabs is untested.", "no_result": "The band edges of bulk Bi₄GeTe₇ couldn't be calculated, so no DFT was run on the interface. The electrons did not reach self-consistency.", "run_times": ["r²SCAN+rVV10 potentials and edges of a bulk crystal in our DFT code, 2 runs (12 atoms): 7 to 8 s each on 16 vCPUs (AMD EPYC, Intel Xeon).", "HSE06 band edges of a bulk crystal in our DFT code, 2 runs (12 atoms): 6 to 29 s each on 16 vCPUs (AMD EPYC).", "a step, with no result: 416 s on 16 vCPUs (AMD EPYC).", "structure search with the learned potential PET-MAD and D3 (204 atoms): 601 s on 16 vCPUs (AMD EPYC)."]}